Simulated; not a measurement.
{"series": "The slip by 1/2[1 -1 1] on (1 1 0) in B2 IrAl, by normal strain", "what_changes": "the normal strain", "about": "These values are gathered from the members' own records, and the series may have further members that aren't given here. A pair of members is compared in the methods that have both. The methods disagree on it if two put it in opposite orders, each by more than any stated margin, and it's otherwise too close to tell if one is within that margin. Signs are counted likewise. A percentage is null where the mean size is within the margin. Agreement between methods doesn't show that they're right.", "quantities": [{"quantity": "the highest energy on the straight path, in mJ/m²", "methods_and_checks": [{"for": ["−3% of normal strain", "+3% of normal strain"], "about": "r²SCAN relaxed a member in the DFT code, with plane waves and PAW, and any other functional is a single point on that structure, scaled to its own volume but for HSE06 and TASK. The strain lies along the normal, with the plane's lattice held. Every functional's energy is at r²SCAN's constant normal stress, and counts the work done against that, which is most of the strain's effect, so their agreement on it says little. The energy of slip hasn't been checked against measurements. The effect of strain or of carriers hasn't been checked against measurements."}, {"for": ["none"], "about": "r²SCAN relaxed a member in the DFT code, with plane waves and PAW, and any other functional is a single point on that structure, scaled to its own volume but for HSE06 and TASK. The energy of slip hasn't been checked against measurements."}], "members": [{"member": "−3% of normal strain", "r2SCAN": 1886.0, "PBEsol": 1805.0, "RPBE": 1696.0, "LDA": 1847.0}, {"member": "none", "r2SCAN": 1445.0, "PBEsol": 1364.0, "RPBE": 1231.0, "LDA": 1401.0}, {"member": "+3% of normal strain", "r2SCAN": 1014.0, "PBEsol": 950.0, "RPBE": 779.0, "LDA": 984.0}], "agreement": {"margin": 5.0, "all methods": {"on_each_member's_sign": {"agree": 3, "disagree": 0}, "on_each_pair's_order": {"agree": 3, "disagree": 0}}, "PBEsol against r2SCAN": {"on_each_member's_sign": {"agree": 3, "disagree": 0}, "on_each_pair's_order": {"agree": 3, "disagree": 0}, "mean_difference": -75.3, "mean_absolute_difference_as_percent_of_the_mean_size": 5.2, "mean_absolute_difference_in_changes_between_members_as_percent_of_their_mean_size": 1.9}, "RPBE against r2SCAN": {"on_each_member's_sign": {"agree": 3, "disagree": 0}, "on_each_pair's_order": {"agree": 3, "disagree": 0}, "mean_difference": -213.0, "mean_absolute_difference_as_percent_of_the_mean_size": 14.7, "mean_absolute_difference_in_changes_between_members_as_percent_of_their_mean_size": 5.2}, "LDA against r2SCAN": {"on_each_member's_sign": {"agree": 3, "disagree": 0}, "on_each_pair's_order": {"agree": 3, "disagree": 0}, "mean_difference": -37.7, "mean_absolute_difference_as_percent_of_the_mean_size": 2.6, "mean_absolute_difference_in_changes_between_members_as_percent_of_their_mean_size": 1.6}}}]}